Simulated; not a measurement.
{"formula": "FrAl(NH2)4", "space_group": "P4/n", "property": "Bader charges", "method": {"name": "r²SCAN+rVV10, with Bader's analysis of the density", "program": "our DFT code", "known_error": "In our tests on over 100 crystals, our DFT code's and VASP's mean charges of an element differed by 0.01 e in the median, and by about 0.3 e at most, in perchlorates, where our DFT code's match a calculation with all the electrons."}, "notes": ["A Bader charge is not an oxidation state: in a salt it's usually smaller, and in an alloy it also counts how the atoms share the space.", "Our own script averages the atoms' charges, and gives any maximum of the density on a bond between two like atoms of a non-metal or metalloid to those atoms.", "The values leave out spin–orbit coupling.", "The remaining notes are on the crystal's structure and ground state.", "Nearly all the compounds of Fr from which the hull is built are copies of like elements' compounds, so a missing competing phase is likelier than usual.", "The gap in r²SCAN+rVV10 is typically 20 to 30% too narrow, by our tests."], "values": {"mean_charges_e": {"Fr": 0.85, "Al": 2.52, "N": -1.57, "H": 0.36}, "mean_basin_volumes_Å3": {"Fr": 38.3, "Al": 3.8, "N": 18.8, "H": 3.8}}, "structure": {"origin_choice": 2, "cell": {"a": 7.482, "c": 5.271}, "sites": [["Fr", "2c", 0.25, 0.25, 0.2532], ["Al", "2a", 0.25, 0.75, 0], ["N", "8g", 0.0758, 0.6768, 0.2257], ["H", "8g", 0.0321, 0.4039, 0.795], ["H", "8g", 0.0728, 0.7328, 0.4007]], "relaxed_in": "r²SCAN+rVV10", "starting_structure": "a guess, made by putting other elements into another crystal's structure, with its cell estimated from like compounds, by learned potentials and a fit to DFT's volumes"}, "ground_state": {"method": "r²SCAN+rVV10", "program": "our DFT code", "energy_above_hull_meV_per_atom": 0, "magnetic_order": "none"}, "run_times": {"this_property": ["Our DFT code, r²SCAN+rVV10 single point with Bader charges (28 atoms, 128 k-points): 13 s on 16 vCPUs (Intel Xeon)."]}}